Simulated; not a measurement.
{"film": "amorphous In–Ga–Zn oxide (In:Ga:Zn = 5:1:3)", "defect": "an oxygen vacancy", "series": "Oxygen vacancies in amorphous In–Ga–Zn oxide (In:Ga:Zn = 5:1:3), from site to site", "method": "Plane-wave PAW DFT in our DFT code, at the one k-point (¼, ¼, ¼) and at the film's own fixed lattice. r²SCAN found the structures, with the middle of a smooth cutoff at 330 eV in the searches and then at 540 eV. HSE06, DD-PBE0 and HISS are single points at those structures, at 510 eV. DD-PBE0 has 1/ε∞ = 0.255 of exact exchange, by the film's calculated ε∞, and HISS is a double range-separated hybrid. An even number of electrons was relaxed without spin, and then tested for a lower magnetic state in r²SCAN, but in the hybrids only at saddles with a narrow gap. \"HSE06, relaxed\" is no single point, but has each structure converged again in HSE06. At each charge DFT relaxed starting structures about the site, and for a full shell that stayed there a learned potential proposed more. The lowest form at the site was taken, which needn't be the lowest in the cell. Where hops were searched, it then settled, step by step, into any lower minimum that it reaches with its electrons kept, either over less than 0.2 eV or, if that minimum is no hop away, by a way no higher than its lowest hop. Values are for the settled form unless they say otherwise. A vacancy lies at that O site of the perfect film which is left over when all O are matched to those by the least movement, so it can move while trapped electrons stay on some of the same metals. An ionised one often settles at another site, and its main level then includes that move. Annealing, which wasn't done, would let an ionised one find lower sites and the glass close up further about it, and so raise its levels. A hop moves an O or H by over 1.5 Å to another site, or changes what an H is bonded to. It keeps any trapped electrons at every minimum and saddle on its way, and in r²SCAN has a barrier back of at least 0.15 eV. Its barrier is r²SCAN's highest saddle over the start, with no zero-point energy or correction for images. Where it has several, those within 0.1 eV of that one were tested too, and some lower ones, as where its prefactor is large. Its rate adds the waiting time over any of them that lengthens the wait by a quarter or more in some method. An untested one may still be the slowest. A rate is along that one way, and counts no time in any minimum but the start. A hop's end may fall further. A single hop may be undone, so these aren't the activation energies of diffusion. Climbing-image nudged elastic bands (NEBs) ran towards the likeliest neighbouring minima. A saddle was sought at each hump, and any that converged was relaxed down both sides, until saddles, or NEBs with no hump, joined the two ends, or a few rounds had run. The lowest hops found are given, with each sort of end in turn. Rates are from harmonic transition-state theory with quantum modes and no thermal expansion, times Skodje and Truhlar's tunnelling factor for a parabolic barrier. A prefactor is one saddle's rate divided by exp(−barrier/kT), so it includes the zero-point energy, which the barrier leaves out. Every method's rate has r²SCAN's prefactor, in which any other mode within 15 cm⁻¹ of zero counts as 15. The modes are the whole cell's, at the lower cutoff. Structures and charges are r²SCAN's. In, Ga and Zn count as bonded to O within 2.65, 2.35 and 2.5 Å, and to H within 2.45, 2.2 and 2.25. A bond to O is broken or made if it passes that by 0.15 Å on both sides. Coordinates are in Å from the O, the vacant site, the H or the middle of two H.", "film's_making": "The film is modelled by 6 cubic, periodic and stoichiometric cells of 168 atoms, with no surface and no hydrogen of their own. A learned potential cooled each from a melt, at 10 K/ps from 1,900 to 700 K, at no pressure. 2 more of this film's cells were dropped for beginning to crystallise. r²SCAN relaxed the cells to zero pressure, though a cube keeps a shear stress of about 1 GPa, and aged them: it put a vacancy (neutral, and +2) or a proton at each O, or a hydride beside each metal atom, relaxed, undid that and relaxed again, and kept any form that was over 0.04 eV lower with no O–O or metal–metal bond. A wider search can still find lower ones. A sputtered or ALD film isn't made so, and its structure may differ.", "known_errors": "At 34 sites r²SCAN's search was repeated with twice the effort and another seed. Of their 50 lowest barriers, 37 stayed within 0.05 eV. The rest moved by a median of 24%, and three several-fold, mostly as the defect began in another form. At the full cutoff and with opposite finite differences, 12 hops' r²SCAN prefactors moved by 0.08 of a decade (root mean square; 20%), but the harmonic approximation itself wasn't tested. Converged again in cells eight times as large, in r²SCAN at the lower cutoff, 61 barriers moved by 0.10 eV (root mean square; 12% of their mean), and most where the defect rearranges the film widely. Nine more had saddles whose filled level lay over r²SCAN's conduction edge or within 0.3 eV of it, and at least four of those ionised. Even with their electrons kept at the defect, the nine fell by 25% on average (17% in HSE06 at those structures), and two by over 75%. At the same structures, 31 r²SCAN barriers differed in VASP by 0.05 eV (root mean square; 6%). Against the RPA at the same structures, 36 barriers of defects with H were on average 12% lower in r²SCAN, and 7 to 8% in HSE06 and DD-PBE0, while HISS's scattered by 12%. For 24 of bare vacancies, the root mean square difference was 5% in HSE06 and DD-PBE0, 10% in r²SCAN and 14% in HISS. ", "lab_check": "We found no measured barrier or rate that is known to be this defect's, so these values are unchecked. Models of films' anneals and transistors' drift that were built on like calculations have missed their tests against measurements.", "cell": {"atoms": "In40 Ga8 Zn24 O96", "side_Å": 13.02, "film's_density_g/cm³": 6.31}, "site": "cell 4, site 115 (In2Zn2), an O that was chosen at random, apart from its cell's others", "charges": [{"charge": "+2", "start": {"vacant_O_site_in_the_perfect_film": {"its_metals_(and_how_many_O_each_has)": "Zn at 1.91 Å (4 O), In at 2.10 Å (5 O), Zn at 2.19 Å (5 O), In at 2.34 Å (6 O)", "Bader_charge_e": -1.29, "electron's_potential_energy_over_the_mean_at_O_eV": 0.64}}, "search": "12 relaxations at neighbouring places, 24 NEBs and 25 saddles", "hops": [{"hop": "the vacancy moves", "saddles_on_the_way": 2, "at_the_highest": "a rearrangement on the way", "film's_change": {"furthest_move": "O by 2.00 Å", "move_over_0.5_Å": "3 O, 1 In and 1 Zn", "bonds_broken": "4 In–O", "bonds_made": "3 In–O and 1 Zn–O"}, "saddle": {"its_unstable_mode_moves_most": "In", "moving_O's_metals": "Zn at 1.96 Å (4 O), In at 2.09 Å (5 O), In at 2.19 Å (5 O)", "atoms_within_3.5_Å_of_the_moving_O_xyz": "O 0.00 0.00 0.00; Zn 0.15 1.88 -0.54; In -1.90 -0.31 0.81; In 0.90 -1.96 0.37; O 2.28 -1.15 -1.07; O -1.01 -2.20 1.36; O 1.96 1.59 -1.37; In 1.46 -0.03 -2.58; Zn 3.03 0.43 -0.04; O -0.08 2.83 1.19; Zn 1.27 1.96 2.21; O -2.95 1.49 0.12; O -2.09 0.68 2.67; O -0.06 -1.22 -3.27; O -1.11 2.91 -1.59", "imaginary_wavenumber_cm⁻¹": 39}, "end": {"metals_about_the_emptied_site": "In3Zn"}, "end_over_the_start_eV": {"r²SCAN": 0.19, "HSE06": 0.32, "DD-PBE0": 0.33, "HISS": 0.52}, "barrier_eV": {"r²SCAN": 0.37, "HSE06": 0.39, "DD-PBE0": 0.39, "HSE06, relaxed": 0.4}, "barrier's_range_across_methods": {"eV": 0.05, "percent_of_their_mean": 12}, "zero-point_change_eV": 0.0, "other_saddles_that_slow_it": [{"over_r²SCAN's_highest_eV": {"r²SCAN": -0.02, "HSE06": -0.03, "DD-PBE0": -0.03, "HISS": -0.06}, "imaginary_wavenumber_cm⁻¹": 71, "zero-point_change_eV": 0.0, "prefactor_THz": {"100 °C": 4.8, "250 °C": 4.9, "400 °C": 5.0}}], "rates": {"100 °C": {"prefactor_THz": 3.0, "log10_of_the_rate_per_second": {"r²SCAN": 7.4, "HSE06": 7.1, "DD-PBE0": 7.1, "HISS": 6.8, "HSE06, relaxed": 7.0}, "range_in_decades": 0.6}, "250 °C": {"prefactor_THz": 3.0, "log10_of_the_rate_per_second": {"r²SCAN": 8.8, "HSE06": 8.6, "DD-PBE0": 8.6, "HISS": 8.4, "HSE06, relaxed": 8.5}, "range_in_decades": 0.4}, "400 °C": {"prefactor_THz": 3.0, "log10_of_the_rate_per_second": {"r²SCAN": 9.6, "HSE06": 9.4, "DD-PBE0": 9.4, "HISS": 9.3, "HSE06, relaxed": 9.4}, "range_in_decades": 0.3}}, "notes": ["At the end, relaxing in HSE06 led to another structure, with a move of 0.8 Å, so that has no value.", "In HISS there is little or no barrier back, so the end wouldn't last.", "Its rates count the other saddle given too, while the barrier and the prefactor beside them are those of r²SCAN's highest alone. A height over it is from single points at both saddles, as the search left them, with spin tested only at a narrow gap. Relaxed HSE06 takes HSE06's."]}, {"hop": "the vacancy moves", "saddles_on_the_way": 2, "film's_change": {"furthest_move": "O by 2.03 Å", "move_over_0.5_Å": "1 O and 2 Zn", "bonds_broken": "3 In–O and 2 Zn–O", "bonds_made": "1 In–O and 2 Zn–O"}, "saddle": {"its_unstable_mode_moves_most": "O", "moving_O's_metals": "In at 1.98 Å (5 O), In at 2.01 Å (5 O)", "atoms_within_3.5_Å_of_the_moving_O_xyz": "O 0.00 0.00 0.00; In 1.44 -1.16 -0.70; In -1.47 1.13 -0.78; O -0.28 -0.54 2.67; O -1.79 1.92 1.28; O 0.23 -2.35 -2.03; O -0.47 1.88 -2.52; In -0.59 -2.52 1.90; Zn 1.46 2.72 0.88; O 1.20 -2.87 0.79; In -1.89 -2.26 -1.30; O -2.71 -0.34 -1.72; O 2.35 -0.01 -2.29", "imaginary_wavenumber_cm⁻¹": 165}, "end": {"metals_about_the_emptied_site": "In4"}, "end_over_the_start_eV": {"r²SCAN": -0.06, "HSE06": -0.15, "DD-PBE0": -0.14, "HISS": -0.09, "HSE06, relaxed": -0.15}, "barrier_eV": {"r²SCAN": 0.83, "HSE06": 0.73, "DD-PBE0": 0.74, "HISS": 0.75, "HSE06, relaxed": 0.73}, "barrier's_range_across_methods": {"eV": 0.1, "percent_of_their_mean": 13}, "zero-point_change_eV": -0.01, "rates": {"100 °C": {"prefactor_THz": 41.0, "log10_of_the_rate_per_second": {"r²SCAN": 2.4, "HSE06": 3.7, "DD-PBE0": 3.6, "HISS": 3.5, "HSE06, relaxed": 3.8}, "range_in_decades": 1.3}, "250 °C": {"prefactor_THz": 43.0, "log10_of_the_rate_per_second": {"r²SCAN": 5.7, "HSE06": 6.6, "DD-PBE0": 6.5, "HISS": 6.4, "HSE06, relaxed": 6.6}, "range_in_decades": 1.0}, "400 °C": {"prefactor_THz": 44.0, "log10_of_the_rate_per_second": {"r²SCAN": 7.4, "HSE06": 8.2, "DD-PBE0": 8.1, "HISS": 8.0, "HSE06, relaxed": 8.2}, "range_in_decades": 0.7}}}, {"hop": "the vacancy moves", "saddles_on_the_way": 2, "at_the_highest": "a rearrangement on the way", "film's_change": {"furthest_move": "O by 3.30 Å", "move_over_0.5_Å": "4 O and 3 Zn", "bonds_broken": "6 In–O and 3 Zn–O", "bonds_made": "5 In–O and 4 Zn–O"}, "saddle": {"its_unstable_mode_moves_most": "O", "moving_O's_metals": "In at 2.09 Å (6 O), In at 2.17 Å (5 O)", "atoms_within_3.5_Å_of_the_moving_O_xyz": "O 0.00 0.00 0.00; In -1.65 0.72 1.05; In 0.73 -1.19 1.66; Zn 0.91 2.05 -1.14; O 0.25 0.74 2.61; O -2.21 1.49 -1.09; O -1.12 -1.29 -2.33; Ga 1.77 1.45 1.84; O 2.56 -0.16 1.48; O 1.08 2.72 0.64; O -0.75 -2.60 1.35; In -1.13 -2.88 -0.72", "imaginary_wavenumber_cm⁻¹": 112}, "end": {"metals_about_the_emptied_site": "In4"}, "end_over_the_start_eV": {"r²SCAN": -0.9, "HSE06": -0.86, "DD-PBE0": -0.85, "HISS": -0.7, "HSE06, relaxed": -0.87}, "barrier_eV": {"r²SCAN": 0.94, "HSE06": 0.96, "DD-PBE0": 0.97, "HISS": 1.13, "HSE06, relaxed": 0.95}, "barrier's_range_across_methods": {"eV": 0.19, "percent_of_their_mean": 19}, "zero-point_change_eV": -0.07, "rates": {"100 °C": {"prefactor_THz": 250.0, "log10_of_the_rate_per_second": {"r²SCAN": 1.7, "HSE06": 1.5, "DD-PBE0": 1.3, "HISS": -0.8, "HSE06, relaxed": 1.5}, "range_in_decades": 2.5}, "250 °C": {"prefactor_THz": 210.0, "log10_of_the_rate_per_second": {"r²SCAN": 5.2, "HSE06": 5.1, "DD-PBE0": 5.0, "HISS": 3.4, "HSE06, relaxed": 5.1}, "range_in_decades": 1.8}, "400 °C": {"prefactor_THz": 190.0, "log10_of_the_rate_per_second": {"r²SCAN": 7.2, "HSE06": 7.1, "DD-PBE0": 7.0, "HISS": 5.8, "HSE06, relaxed": 7.1}, "range_in_decades": 1.4}}}]}, {"charge": "0", "start": {"vacant_O_site_in_the_perfect_film": {"its_metals_(and_how_many_O_each_has)": "Zn at 1.91 Å (4 O), In at 2.10 Å (5 O), Zn at 2.19 Å (5 O), In at 2.34 Å (6 O)", "Bader_charge_e": -1.29, "electron's_potential_energy_over_the_mean_at_O_eV": 0.64}, "trapped_electrons": {"of_the_highest_filled_level": "In with 3 O has 23% (and gains 0.76 e), Zn with 3 O has 17% (and gains 0.33 e)", "closest_of_those_metals": "In–Zn at 2.76 Å, against 3.85 in the perfect film"}}, "search": "13 relaxations at neighbouring places, 11 NEBs and 10 saddles", "ionising": "It can give electrons to the conduction band. In r²SCAN the lowest such way found has its top 0.03 eV over the start. That is only an upper bound, and has no rate, since the band lies well over its true edge at this k-point.", "hops": "None with a converged saddle and its electrons trapped all the way was found within about 3.5 eV, which doesn't show that there is none."}], "note_on_the_runs": "A run of rough relaxations has up to four, with the time of all and the steps of the longest.", "run_times": ["rough r²SCAN relaxations of a search, in our DFT code, 7 runs (167 atoms): 27 to 368 s each on 8 vCPUs (AMD EPYC, Intel Xeon).", "rough r²SCAN bands, with their saddles and descents, in our DFT code, 35 runs (167 atoms): 222 to 2,019 s each on 8 vCPUs (AMD EPYC, Intel Xeon).", "r²SCAN saddle search and single point, in our DFT code, 4 runs (167 atoms): 190 to 224 s each on 8 vCPUs (AMD EPYC).", "single points in HSE06, DD-PBE0, HISS, with the search for lower states, in our DFT code, 6 runs (167 atoms): 37 to 57 s each on one H200.", "HSE06 saddle search and single point, in our DFT code, 3 runs (167 atoms): 27 to 31 s each on one H200.", "r²SCAN relaxation and single point, in our DFT code, 3 runs (167 atoms): 141 to 174 s each on 8 vCPUs (AMD EPYC).", "HSE06 relaxation and single point, in our DFT code, 3 runs (167 atoms): 19 to 22 s each on one H200.", "the whole cell's rough r²SCAN force constants, by finite differences, in our DFT code, 4 runs (167 atoms): 162 to 189 s each on one H200.", "the whole cell's rough r²SCAN force constants, by finite differences, in our DFT code (167 atoms): 191 s on one H100.", "single points in r²SCAN, HSE06, DD-PBE0, HISS, with the search for lower states, in our DFT code, 2 runs (167 atoms): 55 to 61 s each on one H100."]}